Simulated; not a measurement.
{"subject": "Segregation of Hf to the Σ3 (111)[1-10] symmetric tilt boundary of Cu (fcc)", "series": ["Guests at the Σ3 (111)[1-10] symmetric tilt boundary of Cu (fcc), in which the guest changes", "Hf at the grain boundaries of Cu (fcc), in which the boundary changes", "Hf at the Σ3 (111)[1-10] symmetric tilt boundary of fcc metals, in which the host changes"], "method": "Plane-wave PAW r²SCAN, at a cutoff of 450 eV, with no spin–orbit coupling, zero-point energy or entropy. The periodic cell has 144 sites and one guest for every 0.66 nm² of the boundary, 8.8 Å from its images. Its size is fixed, and its second boundary, whose atoms are held, is 12.4 Å away. The learned potential PET-MAD proposed forms at the boundary from 15 starts. r²SCAN relaxed 2 of those forms, mostly the likeliest to be lowest. The perfect crystal, in a cell of 108 sites, was searched likewise. The starts had the guest both on sites and in holes, and an atom that it replaces goes to the perfect crystal. A guest beside a vacancy wasn't tried, and a large one may lie lower there. Relaxations ran to 0.015 eV/Å, looser than the program's default, on 6 k-points with a Gaussian smearing of 0.25 eV. Each energy is a single point on 35 k-points, at a smearing of 0.15 eV, with a search for lower electronic states, extrapolated to no smearing. In those the program solves a few k-points and interpolates to the rest, which isn't its default, and the search's trials take a coarser mesh. The other cells' meshes are about as dense. The other methods are such single points on r²SCAN's lowest structures, scaled to their own volume of Cu: PBEsol (360 eV, lengths × 0.9964) and RPBE (360 eV, lengths × 1.0269). Neighbours are an element's atoms up to 1.25 times as far as its nearest. A segregation energy is a form's energy less that of the guest's lowest form in the perfect crystal, so a negative one means that the boundary binds it. Whether the guest would dissolve or precipitate isn't tested.", "known_errors": "In our tests on 14 cases in metals, twice the area moved the lowest segregation energy by 0.04 eV on average (6% of the mean size, and at most 0.20 eV), and the change in the work of separation by 0.05 eV on average (5% of the mean size, and at most 0.39 eV). Harder searches on other potentials found a form over 0.05 eV lower, in the bulk or at the boundary, in none of 40 random cases, and on the faces in 1 of 40.", "lab_check": "This sort missed its lab check, of segregation energies in metals. Differences between guests' enthalpies in one metal were off by 0.43 eV, or 139% of their measured size. The median of three of our higher-energy boundaries stood for a polycrystal. Ours is the lowest site's energy at 0 K, while a measurement is made hot, and averages over many sites.", "clean_boundary": {"method": "r²SCAN", "crystal": "fcc", "sigma": 3, "disorientation_deg": 60.0, "energy_J_m2": 0.024, "excess_volume_A": -0.0, "work_of_separation_J_m2": 3.15, "roomiest_hole_radius_A": 1.79, "roomiest_hole_radius_in_the_bulk_A": 1.79, "repeat_in_coincidence_cells": 1, "found_by": "A search of 3,379 trials on interatomic potentials, ranked by the learned PET-MAD, varied the grains' slide, the boundary's number of atoms and its repeat, at the crystal's composition. r²SCAN relaxed the lowest candidates, and this is the lowest of those that ended soundly, or the simplest that ties with it."}, "in_the_perfect_crystal": [{"form": "in place of Cu", "r²SCAN": {"site_without_the_guest": {"neighbours": "12 Cu at a mean 2.53 Å", "Voronoi_volume_A3": 11.4}, "guest_to_neighbours_A": {"Cu": [2.62, 2.62, 2.62, 2.62, 2.62, 2.62, 2.62, 2.62, 2.62, 2.62, 2.62, 2.62]}, "guest_Voronoi_volume_A3": 12.7, "largest_move_of_the_host_A": 0.09, "guest_Bader_charge_e": 1.55}}], "at_the_boundary": [{"form": "in place of Cu, 2.1 Å from the plane", "such_places_per_nm2": 36.13, "r²SCAN": {"site_without_the_guest": {"neighbours": "12 Cu at a mean 2.53 Å", "Voronoi_volume_A3": 11.4}, "guest_to_neighbours_A": {"Cu": [2.61, 2.61, 2.61, 2.61, 2.61, 2.61, 2.62, 2.63, 2.63, 2.63, 2.63, 2.63]}, "guest_Voronoi_volume_A3": 12.7, "largest_move_of_the_host_A": 0.12, "guest_Bader_charge_e": 1.55, "segregation_energy_eV": 0.05}}, {"form": "in place of Cu, on the plane", "such_places_per_nm2": 18.06, "r²SCAN": {"site_without_the_guest": {"neighbours": "12 Cu at a mean 2.53 Å", "Voronoi_volume_A3": 11.4}, "guest_to_neighbours_A": {"Cu": [2.61, 2.61, 2.61, 2.61, 2.61, 2.61, 2.63, 2.63, 2.64, 2.64, 2.64, 2.64]}, "guest_Voronoi_volume_A3": 12.8, "largest_move_of_the_host_A": 0.12, "guest_Bader_charge_e": 1.56}}], "lowest_form": {"segregation_energy_eV": {"r²SCAN": 0.05, "PBEsol": 0.05, "RPBE": 0.04}, "agreement": "In r²SCAN, PBEsol and RPBE the value is within 0.05 eV of zero."}, "cohesion": {"method": "The cell is parted at the weakest cut that was found for the clean boundary (others may be as weak) by 13 Å of vacuum, with a dipole correction, and relaxed. The change in the work of separation is the guest's energy on the faces less that in its lowest form at the boundary (Rice and Wang's measure), so a positive one strengthens it and a negative one embrittles it. This is ideal brittle parting, with no plasticity, and it matters only as far as the guest gathers there. r²SCAN relaxed 2 of the potential's forms on the faces.", "lab_check": "This sort passed its lab check, of the sign of a guest's effect on cohesion in metals. Most of those measurements are loose, and the size of the change is unchecked.", "with_the_guest_in_its_lowest_form_on_or_just_under_either_face": {"form": "in place of Cu, 1.8 Å beneath the outermost plane of a face", "r²SCAN": {"site_without_the_guest": {"neighbours": "12 Cu at a mean 2.52 Å", "Voronoi_volume_A3": 11.3}, "guest_to_neighbours_A": {"Cu": [2.59, 2.59, 2.59, 2.61, 2.61, 2.61, 2.61, 2.61, 2.61, 2.73, 2.73, 2.73]}, "guest_Voronoi_volume_A3": 12.9, "largest_move_of_the_host_A": 0.32, "guest_Bader_charge_e": 1.58, "change_in_work_function_eV": -0.04, "segregation_energy_eV": -0.11}, "change_in_work_of_separation_eV_per_guest": {"r²SCAN": -0.16, "PBEsol": -0.17, "RPBE": -0.14}, "at_this_coverage": {"r²SCAN": {"J_m2": -0.04, "percent_of_the_clean_work": -1.2}}, "agreement": "The methods agree on the sign. In r²SCAN, PBEsol and RPBE it lowers the work of separation of the boundary. They span 0.03 eV, or 18% of the largest."}, "with_the_guest_left_where_that_cut_finds_it": "the same form"}, "structure": {"about": "The lowest form at the boundary, relaxed in r²SCAN, in Å, from the guest outwards. The boundary is normal to z.", "cell": [[7.585, -4.379, 0.0], [7.585, 4.379, 0.0], [0.0, 0.0, 24.772]], "atoms": "Hf 0.00 0.00 0.00; Cu 1.30 -2.26 -0.01; Cu 2.61 0.00 -0.01; Cu -1.30 2.26 -0.01; Cu -2.61 0.00 -0.01; Cu -1.30 -2.26 -0.01; Cu 1.31 2.26 -0.01; Cu 1.31 -0.76 2.14; Cu -1.32 -0.76 2.14; Cu -0.01 1.52 2.14; Cu -1.30 0.75 -2.16; Cu 0.01 -1.51 -2.16; Cu 1.31 0.75 -2.16; Cu 0.00 -2.89 2.07; Cu 2.50 1.45 2.07; Cu -2.50 -1.45 -2.08; Cu 0.00 2.89 -2.08; Cu -2.51 1.45 2.07; Cu 2.51 -1.45 -2.08; Cu 0.00 0.00 4.15; Cu -3.79 -2.19 -0.01; Cu 0.00 4.38 -0.01; Cu 3.79 -2.19 -0.01; Cu 3.81 -0.74 2.07; Cu -3.81 0.74 -2.09; Cu -3.82 -0.74 2.07; Cu 3.82 0.74 -2.09; Cu -1.26 -0.73 -4.18; Cu 0.01 1.46 -4.18; Cu 1.27 -0.73 -4.18; Cu -1.26 -2.21 4.16; Cu 1.28 2.20 4.16; Cu 1.27 -2.21 4.16; Cu 2.54 0.01 4.16; Cu -2.54 0.01 4.16; Cu -1.28 2.20 4.16; Cu 5.06 0.00 -0.01; Cu -5.06 0.00 -0.01; Cu -2.55 1.47 -4.18; Cu 0.01 -2.95 -4.18; Cu 2.56 1.47 -4.18; Cu 5.03 1.45 2.07; Cu -5.03 -1.45 -2.09; Cu -5.04 1.45 2.07; Cu 5.04 -1.45 -2.09; Cu -3.78 -0.73 -4.15; Cu -1.26 3.63 -4.15; Cu -2.51 -2.92 -4.15; Cu 1.27 3.64 -4.15; Cu 3.79 -0.73 -4.15; Cu -3.79 -2.19 4.14; Cu 0.00 4.37 4.14; Cu 3.79 -2.19 4.14; Cu 0.01 -0.01 -6.23; Cu -1.26 0.73 6.21; Cu 0.01 -1.46 6.21; Cu 1.27 0.73 6.21; Cu -5.06 0.00 4.14; Cu 5.06 0.00 4.14; Cu 6.32 -0.70 2.07; Cu -6.32 -0.70 2.07; Cu -6.32 0.70 -2.09; Cu 6.33 0.70 -2.09; Cu -5.06 1.46 -4.15; Cu -2.52 0.00 -6.22; Cu -1.25 2.18 -6.22; Cu -1.25 -2.20 -6.22; Cu 1.28 2.18 -6.22; Cu 1.28 -2.20 -6.22; Cu 2.54 0.00 -6.22; Cu -2.52 -1.46 6.21; Cu 0.01 2.91 6.21; Cu 2.53 -1.46 6.20; Cu -3.79 0.73 6.21; Cu -2.53 2.92 6.21; Cu 3.80 0.73 6.21; Cu -3.77 -2.19 -6.23; Cu 0.01 4.36 -6.23; Cu -3.79 2.19 -6.23; Cu -5.04 -0.01 -6.21; Cu 5.07 -0.01 -6.21; Cu -5.04 -1.46 6.21; Cu -1.25 -0.73 8.26; Cu 0.01 1.45 8.26; Cu 1.27 -0.73 8.26; Cu -1.25 0.72 -8.28; Cu 0.02 -1.47 -8.28; Cu 1.28 0.72 -8.28; Cu -2.52 1.46 8.26; Cu 0.01 -2.93 8.26; Cu 2.54 1.46 8.26; Cu -2.51 -1.47 -8.28; Cu 0.02 2.91 -8.28; Cu 2.54 -1.47 -8.28; Cu -6.32 0.72 6.21; Cu 6.33 0.72 6.21; Cu -3.78 -0.73 8.26; Cu -1.26 3.64 8.26; Cu -2.52 -2.92 8.26; Cu 1.27 3.64 8.26; Cu -3.77 0.72 -8.27; Cu -2.51 2.91 -8.27; Cu 3.80 -0.73 8.26; Cu 3.81 0.72 -8.28; Cu -5.05 1.46 8.26; Cu -5.04 -1.47 -8.27; Cu 0.01 -0.01 10.32; Cu -6.30 0.72 -8.28; Cu -1.24 -0.74 -10.34; Cu 0.02 1.45 -10.34; Cu 1.29 -0.74 -10.34; Cu 6.34 0.72 -8.27; Cu -2.51 -0.01 10.32; Cu -1.25 2.18 10.32; Cu -1.25 -2.20 10.32; Cu 1.28 2.18 10.32; Cu 1.27 -2.20 10.32; Cu 2.54 -0.01 10.32; Cu -2.50 1.45 -10.34; Cu 0.02 -2.93 -10.34; Cu 2.55 1.45 -10.34; Cu -3.77 -0.74 -10.34; Cu -1.24 3.64 -10.34; Cu -2.50 -2.93 -10.34; Cu 3.82 -0.74 -10.34; Cu -3.78 2.18 10.32; Cu -3.78 -2.20 10.32; Cu 0.01 4.37 10.32; Cu -5.05 -0.01 10.32; Cu 5.07 -0.01 10.32; Cu -5.03 1.45 -10.34; Cu -6.30 -0.74 -10.34; Cu -1.25 0.72 12.37; Cu 0.02 -1.47 12.37; Cu 1.28 0.72 12.37; Cu -2.51 -1.47 12.38; Cu 0.02 2.91 12.38; Cu 2.55 -1.47 12.37; Cu -3.78 0.72 12.37; Cu -2.51 2.91 12.37; Cu -1.25 -3.66 12.37; Cu 3.81 0.72 12.38; Cu -5.04 -1.47 12.37; Cu -6.30 0.72 12.38"}, "run_times": ["relaxations with the learned potential PET-MAD, which propose the guest's sites, 3 runs (108 to 144 atoms): 121 to 201 s each on 16 vCPUs (AMD EPYC, Intel Xeon).", "r²SCAN relaxation, 8 runs (108 to 144 atoms): 95 to 1,394 s each on 8 vCPUs (AMD EPYC, Intel Xeon).", "r²SCAN single point, with a search for lower electronic states, in the DFT code, 4 runs (108 to 144 atoms): 354 to 921 s each on 16 vCPUs (AMD EPYC, Intel Xeon).", "PBEsol stresses of the perfect crystal, for its lattice, in the DFT code (1 atoms): 4 s on 16 vCPUs (AMD EPYC).", "PBEsol single point, with a search for lower electronic states, in the DFT code, 2 runs (108 atoms): 319 to 336 s each on 8 vCPUs (AMD EPYC).", "RPBE stresses of the perfect crystal, for its lattice, in the DFT code (1 atoms): 5 s on 16 vCPUs (AMD EPYC).", "RPBE single point, with a search for lower electronic states, in the DFT code, 2 runs (108 atoms): 373 to 466 s each on 8 vCPUs (AMD EPYC).", "r²SCAN single point, with a search for lower electronic states, in the DFT code, 4 runs (144 atoms): 47 to 73 s each on one H100.", "PBEsol single point, with a search for lower electronic states, in the DFT code, 2 runs (144 atoms): 351 to 1,677 s each on 16 vCPUs (AMD EPYC, Intel Xeon).", "RPBE single point, with a search for lower electronic states, in the DFT code, 2 runs (144 atoms): 362 to 555 s each on 16 vCPUs (AMD EPYC).", "r²SCAN relaxation, 3 runs (144 atoms): 144 to 842 s each on 16 vCPUs (AMD EPYC, Intel Xeon).", "r²SCAN relaxation (144 atoms): 16 s on one H100.", "PBEsol single point, with a search for lower electronic states, in the DFT code (144 atoms): 32 s on one H100.", "PBEsol single point, with a search for lower electronic states, in the DFT code (144 atoms): 35 s on one H200.", "RPBE single point, with a search for lower electronic states, in the DFT code (144 atoms): 34 s on one H100.", "RPBE single point, with a search for lower electronic states, in the DFT code (144 atoms): 42 s on one H200."]}